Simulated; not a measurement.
{"formula": "Rb2PoSe4", "space_group": "C2/m", "property": "phonon spectrum", "method": {"name": "harmonic phonons by finite displacements in r²SCAN+rVV10", "program": "The DFT code for the forces and phonopy 4.13 for the interpolation, with our own scripts for the force constants and sums", "known_error": "In our tests of r²SCAN on insulators without moments, the highest optical frequency at Γ, without any longitudinal shift, was typically 1.3% from the measured one (91 crystals) and the entropy at 298 K 1.2% (62), with nine in ten within about 6 and 4%, but one soft polar mode was 30% too low."}, "notes": ["The force constants are from frozen waves at 6 distinct wavevectors, on a superlattice that is at least 10 Å across.", "The LO–TO splitting is from Born charges and ε∞ found by perturbation theory with r²SCAN.", "The sums over the modes are given whether or not the crystal survives to each temperature, and leave out anharmonicity and thermal expansion.", "An instability between the calculated wavevectors could be missed, as could a weak one to a uniform strain.", "The Debye temperature is that of a Debye spectrum with the same mean frequency, and can lie far from the usual one, which rests on the sound waves.", "Wavevectors q are in the reciprocal axes of the conventional cell.", "The vibrations are calculated without spin–orbit coupling, which can shift them with such heavy atoms.", "The remaining notes are on the crystal's structure and ground state.", "Nearly all the compounds of Po from which the hull is built are copies of like elements' compounds, so a missing competing phase is likelier than usual."], "caution": "Some of these results are doubtful; see the notes after them.", "values": {"has_imaginary_modes": false, "highest_frequency_cm-1": 255, "optical_frequencies_at_gamma_cm-1": [40, 60, 62, 64, 68, 70, 71, 100, 102, 105, 108, 119, 127, 128, 130, 149, 249, 254], "frequencies_at_zone_boundary_cm-1": {"q = (1/2, 1/2, 0)": [27, 35, 38, 42, 48, 64, 68, 69, 79, 87, 96, 98, 99, 110, 115, 125, 133, 142, 143, 252, 252], "q = (1, 0, 0)": [34, 35, 42, 46, 60, 64, 66, 80, 81, 89, 95, 96, 105, 105, 111, 125, 131, 134, 141, 248, 255], "q = (1, 0, 1/2)": [40, 43, 47, 62, 66, 69, 70, 80, 82, 87, 87, 91, 96, 103, 108, 112, 127, 143, 147, 249, 252], "q = (1/2, 1/2, 1/2)": [41, 42, 44, 55, 56, 64, 67, 76, 77, 82, 90, 96, 100, 111, 112, 116, 131, 135, 144, 248, 252], "q = (0, 0, 1/2)": [41, 42, 44, 44, 48, 55, 58, 72, 72, 78, 93, 97, 104, 113, 116, 118, 134, 140, 145, 245, 255]}, "dispersion_cm-1": {"(ζ, 0, 0)": {"ζ = 0": [0, 0, 0, 40, 60, 62, 64, 68, 70, 76, 100, 102, 105, 117, 119, 127, 128, 130, 149, 249, 254], "ζ = 1/4": [13, 13, 19, 41, 61, 62, 66, 69, 69, 77, 99, 103, 104, 116, 117, 127, 128, 131, 148, 250, 253], "ζ = 1/2*": [14, 21, 34, 42, 61, 67, 67, 71, 72, 80, 99, 103, 104, 111, 115, 126, 126, 133, 147, 251, 252], "ζ = 3/4*": [29, 30, 42, 44, 60, 66, 67, 77, 77, 86, 94, 102, 104, 107, 112, 125, 129, 134, 143, 249, 254], "ζ = 1": [34, 35, 42, 46, 60, 64, 66, 80, 81, 89, 95, 96, 105, 105, 111, 125, 131, 134, 141, 248, 255]}, "(0, ζ, 0)": {"ζ = 0": [0, 0, 0, 40, 62, 62, 64, 68, 70, 71, 100, 102, 108, 118, 119, 128, 130, 148, 149, 249, 254], "ζ = 1/4*": [13, 21, 24, 42, 55, 58, 68, 69, 72, 73, 97, 102, 106, 116, 118, 127, 132, 147, 147, 249, 254], "ζ = 1/2*": [25, 32, 35, 46, 54, 61, 65, 69, 78, 82, 94, 101, 104, 111, 115, 125, 134, 141, 145, 248, 255], "ζ = 3/4*": [32, 35, 37, 48, 59, 62, 66, 76, 80, 91, 94, 96, 105, 107, 110, 125, 133, 136, 142, 248, 255], "ζ = 1": [34, 35, 42, 46, 60, 64, 66, 80, 81, 89, 95, 96, 105, 105, 111, 125, 131, 134, 141, 248, 255]}, "(0, 0, ζ)": {"ζ = 0": [0, 0, 0, 40, 60, 62, 64, 68, 70, 75, 100, 104, 105, 119, 127, 127, 130, 133, 149, 249, 254], "ζ = 1/8*": [11, 12, 25, 42, 59, 59, 65, 68, 69, 74, 99, 103, 106, 117, 122, 127, 133, 134, 149, 250, 253], "ζ = 1/4*": [22, 25, 45, 45, 55, 57, 64, 64, 72, 73, 97, 100, 108, 115, 115, 124, 135, 136, 148, 250, 252], "ζ = 3/8*": [33, 38, 45, 47, 52, 56, 59, 71, 72, 72, 96, 97, 106, 113, 115, 120, 135, 139, 147, 247, 254], "ζ = 1/2": [41, 42, 44, 44, 48, 55, 58, 72, 72, 78, 93, 97, 104, 113, 116, 118, 134, 140, 145, 245, 255]}}, "density_of_states": {"bin_width_cm-1": 20, "percent_of_modes": [1, 9, 14, 20, 13, 18, 11, 6, 0, 0, 0, 0, 10]}, "mean_frequency_cm-1": 101, "mean_frequency_by_element_cm-1": {"Rb": 74, "Po": 75, "Se": 122}, "debye_temperature_of_the_mean_frequency_K": 194, "widest_gap_cm-1": 93, "branch_groups": [{"branches": 19, "range_cm-1": [0, 152], "kinetic_energy_percent": {"Se": 53, "Rb": 32, "Po": 16}}, {"branches": 2, "range_cm-1": [245, 255], "kinetic_energy_percent": {"Se": 100}}], "zero_point_energy_meV_per_atom": 18.8, "vibrational_free_energy_meV_per_atom": {"50 K": 17, "100 K": 9, "200 K": -23, "298 K": -66, "600 K": -243, "1000 K": -538}, "vibrational_entropy_J_per_K_mol_atoms": {"50 K": 9.8, "100 K": 22.0, "200 K": 37.5, "298 K": 47.1, "600 K": 64.3, "1000 K": 76.9}, "isochoric_heat_capacity_J_per_K_mol_atoms": {"50 K": 14.0, "100 K": 20.5, "200 K": 23.6, "298 K": 24.3, "600 K": 24.8, "1000 K": 24.9}, "isochoric_specific_heat_at_298_K_J_per_g_K": 0.245, "mean_on_site_force_constant_N_per_m": {"Rb": 30, "Po": 87, "Se": 89}, "rms_displacement_along_one_axis_at_298_K_Å": null, "rms_displacement_along_one_axis_at_0_K_Å": null, "rms_displacement_by_axis_at_298_K_Å": null}, "structure": {"cell": {"a": 11.004, "b": 8.615, "c": 5.332, "beta": 115.89}, "sites": [["Rb", "4i", 0.3257, 0, 0.6759], ["Po", "2a", 0, 0, 0], ["Se", "8j", 0.0859, 0.2413, 0.7344]], "relaxed_in": "r²SCAN+rVV10", "starting_structure": "a guess, made by putting other elements into another crystal's structure, with its cell estimated from like compounds, by learned potentials and a fit to DFT's volumes"}, "ground_state": {"method": "r²SCAN+rVV10", "program": "dft", "energy_above_hull_meV_per_atom": 0, "magnetic_order": "none"}, "notes_on_the_results": {"notes": ["No mode is imaginary at the wavevectors that were calculated. Between them the interpolation dips to 4i cm⁻¹ in a few modes, which is probably its own error. Calculated directly at q = (1/4, 0, 0), where it gave 4i, the lowest mode is 13 cm⁻¹.", "The optical frequencies at Γ are without the shift of the longitudinal modes, which takes none above the highest.", "The zone's boundary is listed only where a wave doubles the cell. The softest mode there has 44% of its kinetic energy on Se, 41% on Po and 16% on Rb.", "The displacements are unsettled and may be far off, and the sums at 50 to 200 K are less sure than the rest, since they rest on the longest waves, which the interpolation makes too soft.", "The dispersion's lines are in the reciprocal axes of the conventional cell, and run from Γ up to the wave that doubles the primitive cell. A point with * is interpolated, which is least sure for the lowest branches, and can make a real mode imaginary. At ζ = 0 the longitudinal modes have their shift for that direction. Here the interpolation may well make the lowest modes too soft.", "The remaining notes are on the crystal's structure and ground state.", "Spin–orbit coupling narrows the gap in r²SCAN+rVV10 little, if at all. In our tests on such compounds of Pb, Bi or Po, that gap was typically 20 to 30% narrower than HSE06's, which may itself be too wide."]}, "run_times": {"this_property": ["r²SCAN+rVV10 single point, 16 runs (7 atoms): from 29 s (144 k-points) to 1.7 min (128 k-points) on 4 vCPUs (AMD EPYC), summing to 25 min.", "r²SCAN+rVV10 single point, 51 runs: from 46 s (14 atoms, 64 k-points) to 9.9 min (56 atoms, 18 k-points) on 16 vCPUs, summing to 99 min.", "r²SCAN DFPT permittivity and Born charges with their ground state (7 atoms, 96 k-points, 384-point k-mesh for the field's response in a reduced basis, 640-point k-mesh for the sum of the electric susceptibility): 3.2 min on 16 vCPUs (Intel Xeon).", "phonopy, phonon spectrum and thermal properties from given force constants (7 atoms): 2 s on 4 vCPUs (AMD EPYC).", "phonopy, phonon density of states from given force constants (7 atoms): 2 s on 4 vCPUs (AMD EPYC).", "phonopy, phonon dispersion from given force constants (7 atoms): 1 s on 4 vCPUs (AMD EPYC).", "Together these used 29 vCPU-hours."]}}